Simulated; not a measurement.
{"property": "energy of slip along a plane", "host": "ZnO", "host_structure": "wurtzite", "slip": "slip by 1/3[-1 2 -1 0] on (1 0 -1 0)", "condition": "2×10²⁰ free holes per cm³", "series": ["The slip by 1/3[-1 2 -1 0] on (1 0 -1 0) in wurtzite ZnO, by free carriers"], "definition": "It's the generalised stacking-fault energy: the excess over the perfect crystal, for each unit of area, as the crystal above a plane slips on that below. Its highest value is the unstable fault energy, and isn't a dislocation's Peierls barrier. On the straight path the atoms and the cell relax only along the normal. Its second half mirrors its first. No atom relaxes along the vector, and the plane keeps its smallest cell, so a lower route may exist. Where the plane has unlike gaps between its layers of atoms, the curve is for one of them, which the structure shows. The carriers have a uniform background of opposite charge in place of dopants, in the neutral crystal's lattice. The smearing weakens their binding, and a deep level can draw only on the carriers of this short cell.", "method": "r²SCAN, with plane waves and PAW, in a leaning periodic cell of 32 atoms with no vacuum, and one slip plane in its 22 Å. The learned potential PET-MAD mapped 121 shifts, up to 1.1 Å to either side of the straight path, in the unstrained neutral crystal. It found no route over 4% lower, and r²SCAN's top fell by under 2% when it was shaken and freed sideways. The plane waves faded out smoothly about a cutoff of 540 eV, with Gaussian smearing of 0.1 eV, and energies are taken to zero width. It was relaxed on 11×7×1 (generalised) k-points, and its energy is on 25×16×2 (generalised). The DFT code's search for lower electronic states ran on each final structure, and included magnetic ones. HSE06, PBEsol and LDA repeated the highest points as single points on r²SCAN's structures, at 510, 510 and 510 eV. The structures were scaled by 0.999 for PBEsol and 0.986 for LDA, which brings the pure host to that functional's own volume. HSE06 took the coarser mesh, and its energies add r²SCAN's change from that to the finer one. There is no spin–orbit coupling, and no vibration or temperature. Neighbours are listed out to 2.40 Å, or to 1.22 times the nearest one's distance if that is more.", "known_errors": "The energy of slip hasn't been checked against measurements. Cells half as long again moved six curves' tops by 0.3% on average. A search on a wider grid, with about four times the points, found no lower unbroken path for any of 20 curves drawn at random. The effect of strain or of carriers hasn't been checked against measurements.", "geometry_r2SCAN": {"vector_in_the_printed_cells_ang": [-3.236, 0.0, 0.0], "its_length_ang": 3.236, "gap_between_the_atomic_planes_ang": 1.868}, "straight_path": {"highest_energy_mJ_per_m2": {"r2SCAN": 1151, "HSE06": 1212, "PBEsol": 1096, "LDA": 1163}, "agreement": "The methods agree on the sign. They span 116, or 10% of their mean size.", "its_share_of_the_vector": 0.5, "steepest_slope_r2SCAN_GPa": 12.06, "curve_r2SCAN": {"share_of_the_vector": [0.083, 0.167, 0.25, 0.333, 0.417, 0.5], "energy_mJ_per_m2": [48.3, 197, 445, 762, 1042, 1151], "restoring_stress_GPa": [3.61, 7.41, 10.9, 11.94, 7.85, 0.0], "expansion_along_the_normal_ang": [0.0, -0.01, -0.01, 0.0, 0.03, 0.05], "shortest_distance_across_the_plane_ang": ["O–Zn 1.98", "O–Zn 2.00", "O–Zn 2.06", "Zn–O 2.16", "Zn–O 2.32", "Zn–O 2.50"]}, "at_the_highest_point_r2SCAN": {"on_the_coarser_mesh_mJ_per_m2": 1151, "nearest_inequivalent_atoms": [{"element": "Zn", "height_ang": -0.96, "neighbours_ang": "1 O at 1.980, 2 O at 1.992", "bader_charge_e": 1.29}, {"element": "O", "height_ang": -0.9, "neighbours_ang": "1 Zn at 1.980, 2 Zn at 2.008", "bader_charge_e": -1.28}, {"element": "O", "height_ang": 0.83, "neighbours_ang": "1 Zn at 1.980, 2 Zn at 2.008", "bader_charge_e": -1.28}, {"element": "Zn", "height_ang": 0.9, "neighbours_ang": "1 O at 1.980, 2 O at 1.992", "bader_charge_e": 1.29}, {"element": "Zn", "height_ang": 1.84, "neighbours_ang": "1 O at 1.970, 1 O at 1.979, 2 O at 2.008", "bader_charge_e": 1.27}, {"element": "O", "height_ang": 1.88, "neighbours_ang": "1 Zn at 1.960, 1 Zn at 1.979, 2 Zn at 1.992", "bader_charge_e": -1.27}], "cell_ang": [[3.236, 0.0, 0.0], [0.0, 5.212, 0.0], [-1.618, 0.0, 22.463]], "atoms_ang": ["Zn 0.000 0.007 0.915", "O 0.000 3.240 0.907", "Zn 1.618 2.613 1.841", "O 1.618 0.634 1.849", "Zn 1.618 0.007 3.719", "O 1.618 3.240 3.708", "Zn 0.000 2.613 4.641", "O 0.000 0.634 4.654", "Zn 0.000 0.007 6.525", "O 0.000 3.240 6.505", "Zn 1.618 2.613 7.440", "O 1.618 0.634 7.464", "Zn 1.618 0.007 9.332", "O 1.618 3.240 9.297", "Zn 0.000 2.613 10.277", "O 0.000 0.634 10.342", "Zn 1.618 0.007 12.140", "O 1.618 3.240 12.075", "Zn 0.000 2.613 13.085", "O 0.000 0.634 13.119", "Zn 0.000 0.007 14.977", "O 0.000 3.240 14.953", "Zn 1.618 2.613 15.892", "O 1.618 0.634 15.911", "Zn 1.618 0.007 17.776", "O 1.618 3.240 17.763", "Zn 0.000 2.613 18.698", "O 0.000 0.634 18.709", "Zn 0.000 0.007 20.576", "O 0.000 3.240 20.568", "Zn 1.618 2.613 21.502", "O 1.618 0.634 21.509"]}}, "perfect_crystal_r2SCAN": {"space_group": "P6_3mc (186)", "unstrained_cell_to_which_the_indices_refer": {"a_ang": 3.236, "b_ang": 3.236, "c_ang": 5.212, "alpha": 90.0, "beta": 90.0, "gamma": 120.0}, "bulk_modulus_at_fixed_shape_and_sites_GPa": 150, "unstrained_gap_eV": 1.26, "atoms": [{"element": "Zn", "neighbours_ang": "3 O at 1.971, 1 O at 1.979", "bader_charge_e": 1.29}, {"element": "O", "neighbours_ang": "3 Zn at 1.971, 1 Zn at 1.979", "bader_charge_e": -1.29}]}, "run_times": ["r²SCAN relaxation of the perfect crystal, in the DFT code (4 atoms): 13 s on 8 vCPUs (AMD EPYC).", "a search of paths of slip on the learned potential PET-MAD (20 atoms): 27 s on 16 vCPUs (AMD EPYC).", "r²SCAN single points of the perfect crystal, in the DFT code, in which at least one calculation stopped for want of memory (32 atoms): 276 s on 8 vCPUs (AMD EPYC).", "r²SCAN relaxations and single points along a slip, in the DFT code, in which at least one calculation stopped for want of memory, 6 runs (32 atoms): 345 to 1,103 s each on 16 vCPUs (AMD EPYC, AMD EPYC 9755, Intel Xeon).", "r²SCAN relaxations and single points along a slip, in the DFT code (32 atoms): 443 s on 16 vCPUs (Intel Xeon).", "HSE06 single points on r²SCAN's structures, in the DFT code (32 atoms): 585 s on 16 vCPUs (Intel Xeon 6975P-C).", "PBEsol search for the perfect crystal's volume, in the DFT code (4 atoms): 4 s on 8 vCPUs (AMD EPYC).", "PBEsol single points on r²SCAN's structures, in the DFT code (32 atoms): 405 s on 16 vCPUs (AMD EPYC 9755).", "LDA search for the perfect crystal's volume, in the DFT code (4 atoms): 6 s on 8 vCPUs (AMD EPYC).", "LDA single points on r²SCAN's structures, in the DFT code (32 atoms): 419 s on 16 vCPUs (Intel Xeon)."]}